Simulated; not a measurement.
{"series": "Wet etching by HF with H₃PO₄, with 3 further water molecules: Si(OH)–NHSiH₃, with OH or NHSiH₃ on the centre", "what_changes": "the number of NHSiH₃ groups on the centre", "about": "These values are gathered from the members' own records, and the series may have further members that aren't given here. A pair of members is compared in the methods that have both. The methods disagree on it if two put it in opposite orders, each by more than any stated margin, and it's otherwise too close to tell if one is within that margin. Signs are counted likewise. A percentage is null where the mean size is within the margin. Agreement between methods doesn't show that they're right.", "quantities": [{"quantity": "the free-energy barrier at 25 °C, in kJ/mol, as the largest rise from the separate reactants, their complex or an intermediate", "methods_and_checks": ["Each cluster is a free molecule, whose name gives the bond that breaks after a dash, or as atoms 1 and 2 of its SMILES, and one step's rate isn't a film's etch rate. The functionals' values are def2-TZVPD single points by PySCF 2.15.1, in SMD water unless another continuum is named, on B3LYP-D4's structures, which a learned potential proposed, and with B3LYP-D4's vibrations. Any CCSD(T) is Psi4 1.11's DLPNO, with MP2's correction to the basis limit and ωB97M-V's solvation. The separate reactants are the cluster alone, and the etchant with its waters, each at 1 mol/L but for water, which is pure. Every method's barrier is along the path whose top is the lowest found by ωB97M-V, though it may start from a minimum beside that path, and every method's highest free energy is on that same path, which needn't be the lowest by the other methods. These calculations missed their check against measurements. ωB97M-V's barriers are 13 kJ/mol (17%) off on average for molecules in water, and order 49 of 53 clearly different pairs rightly, but its differences are about as far off as the measured ones are large. Against films' etch rates it's 27 kJ/mol (30%) off for Si, Ge and their compounds, and 44 (54%) too low for metals' oxides. It orders only 24 of 35 clear pairs of films rightly, and wrongly makes nitride faster than silica in dilute HF, and Ge slower than Si in H₂O₂.", "The etchant's parts start together, and the cost of bringing them together from a dilute bath is left out."], "members": [{"member": "Si(OH)₃–NHSiH₃", "note": "Associative. Its zero leaves out the coming together of HF and H₃PO₄ from a dilute bath, whose free energy is +3 kJ/mol by ωB97M-V at 1 mol/L, from three waters round each.", "ωB97M-V": 42.1, "PBE0-D3(BJ)": 43.1, "r²SCAN-D4": 34.6, "LC-ωPBE-D3(BJ)": 44.4, "ωB97M-V in C-PCM": 49.1}, {"member": "Si(NHSiH₃)(OH)₂–NHSiH₃", "note": "Associative. Its zero leaves out the coming together of HF and H₃PO₄ from a dilute bath, whose free energy is +3 kJ/mol by ωB97M-V at 1 mol/L, from three waters round each.", "ωB97M-V": 38.5, "PBE0-D3(BJ)": 37.7, "r²SCAN-D4": 29.9, "LC-ωPBE-D3(BJ)": 39.6, "ωB97M-V in C-PCM": 38.9}], "agreement": {"margin": 4.0, "all methods": {"on_each_member's_sign": {"agree": 2, "disagree": 0}, "on_each_pair's_order": {"agree": 0, "disagree": 0, "too_close_to_tell": 1}}, "PBE0-D3(BJ) against ωB97M-V": {"on_each_member's_sign": {"agree": 2, "disagree": 0}, "on_each_pair's_order": {"agree": 0, "disagree": 0, "too_close_to_tell": 1}, "mean_difference": 0.1, "mean_absolute_difference_as_percent_of_the_mean_size": 2.2, "mean_absolute_difference_in_changes_between_members_as_percent_of_their_mean_size": null}, "r²SCAN-D4 against ωB97M-V": {"on_each_member's_sign": {"agree": 2, "disagree": 0}, "on_each_pair's_order": {"agree": 0, "disagree": 0, "too_close_to_tell": 1}, "mean_difference": -8.05, "mean_absolute_difference_as_percent_of_the_mean_size": 20.0, "mean_absolute_difference_in_changes_between_members_as_percent_of_their_mean_size": null}, "LC-ωPBE-D3(BJ) against ωB97M-V": {"on_each_member's_sign": {"agree": 2, "disagree": 0}, "on_each_pair's_order": {"agree": 0, "disagree": 0, "too_close_to_tell": 1}, "mean_difference": 1.7, "mean_absolute_difference_as_percent_of_the_mean_size": 4.2, "mean_absolute_difference_in_changes_between_members_as_percent_of_their_mean_size": null}, "ωB97M-V in C-PCM against ωB97M-V": {"on_each_member's_sign": {"agree": 2, "disagree": 0}, "on_each_pair's_order": {"agree": 0, "disagree": 0, "too_close_to_tell": 1}, "mean_difference": 3.7, "mean_absolute_difference_as_percent_of_the_mean_size": 9.2, "mean_absolute_difference_in_changes_between_members_as_percent_of_their_mean_size": null}}}, {"quantity": "the path's highest free energy above the separate reactants at 25 °C, in kJ/mol", "methods_and_checks": ["Each cluster is a free molecule, whose name gives the bond that breaks after a dash, or as atoms 1 and 2 of its SMILES, and one step's rate isn't a film's etch rate. The functionals' values are def2-TZVPD single points by PySCF 2.15.1, in SMD water unless another continuum is named, on B3LYP-D4's structures, which a learned potential proposed, and with B3LYP-D4's vibrations. Any CCSD(T) is Psi4 1.11's DLPNO, with MP2's correction to the basis limit and ωB97M-V's solvation. The separate reactants are the cluster alone, and the etchant with its waters, each at 1 mol/L but for water, which is pure. Every method's barrier is along the path whose top is the lowest found by ωB97M-V, though it may start from a minimum beside that path, and every method's highest free energy is on that same path, which needn't be the lowest by the other methods. These calculations missed their check against measurements. ωB97M-V's barriers are 13 kJ/mol (17%) off on average for molecules in water, and order 49 of 53 clearly different pairs rightly, but its differences are about as far off as the measured ones are large. Against films' etch rates it's 27 kJ/mol (30%) off for Si, Ge and their compounds, and 44 (54%) too low for metals' oxides. It orders only 24 of 35 clear pairs of films rightly, and wrongly makes nitride faster than silica in dilute HF, and Ge slower than Si in H₂O₂.", "The etchant's parts start together, and the cost of bringing them together from a dilute bath is left out."], "members": [{"member": "Si(OH)₃–NHSiH₃", "ωB97M-V": 42.1, "PBE0-D3(BJ)": 43.1, "r²SCAN-D4": 34.6, "LC-ωPBE-D3(BJ)": 44.4, "ωB97M-V in C-PCM": 49.1}, {"member": "Si(NHSiH₃)(OH)₂–NHSiH₃", "ωB97M-V": 38.5, "PBE0-D3(BJ)": 37.7, "r²SCAN-D4": 29.9, "LC-ωPBE-D3(BJ)": 39.6, "ωB97M-V in C-PCM": 38.9}], "agreement": {"margin": 4.0, "all methods": {"on_each_member's_sign": {"agree": 2, "disagree": 0}, "on_each_pair's_order": {"agree": 0, "disagree": 0, "too_close_to_tell": 1}}, "PBE0-D3(BJ) against ωB97M-V": {"on_each_member's_sign": {"agree": 2, "disagree": 0}, "on_each_pair's_order": {"agree": 0, "disagree": 0, "too_close_to_tell": 1}, "mean_difference": 0.1, "mean_absolute_difference_as_percent_of_the_mean_size": 2.2, "mean_absolute_difference_in_changes_between_members_as_percent_of_their_mean_size": null}, "r²SCAN-D4 against ωB97M-V": {"on_each_member's_sign": {"agree": 2, "disagree": 0}, "on_each_pair's_order": {"agree": 0, "disagree": 0, "too_close_to_tell": 1}, "mean_difference": -8.05, "mean_absolute_difference_as_percent_of_the_mean_size": 20.0, "mean_absolute_difference_in_changes_between_members_as_percent_of_their_mean_size": null}, "LC-ωPBE-D3(BJ) against ωB97M-V": {"on_each_member's_sign": {"agree": 2, "disagree": 0}, "on_each_pair's_order": {"agree": 0, "disagree": 0, "too_close_to_tell": 1}, "mean_difference": 1.7, "mean_absolute_difference_as_percent_of_the_mean_size": 4.2, "mean_absolute_difference_in_changes_between_members_as_percent_of_their_mean_size": null}, "ωB97M-V in C-PCM against ωB97M-V": {"on_each_member's_sign": {"agree": 2, "disagree": 0}, "on_each_pair's_order": {"agree": 0, "disagree": 0, "too_close_to_tell": 1}, "mean_difference": 3.7, "mean_absolute_difference_as_percent_of_the_mean_size": 9.2, "mean_absolute_difference_in_changes_between_members_as_percent_of_their_mean_size": null}}}]}